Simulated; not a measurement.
{"material": "P4/mmm TiAl(001) on P4/nmm CaHBr(001)", "family": "metals on semiconductors and insulators", "design": {"substrate": "CaHBr", "film": "TiAl", "fit": 1}, "method": "One abrupt interface between two stoichiometric slabs in vacuum, at 0 K, with the film strained to the substrate. Indices are on the axes of each space group's standard setting. Each crystal was relaxed beforehand in r²SCAN+rVV10 in VASP. The learned potential PET-MAD ranked its faces and endings, and with D3 chose the arrangement, and but for magnetic metals and some other magnets set the film's thinning and inner displacements and each slab's far face, which DFT holds as they are. r²SCAN+rVV10 in our DFT code (PAW, 480 eV, dipole correction) relaxed up to 6 Å on each side of the interface, and the same atoms of each slab alone, for up to three pairs of endings. The values are those of the pair with the highest work of separation less the cost of its two cuts, which is the potential's less what the bare slabs gain in DFT. Band edges are those of the unstrained bulk crystals in HSE06, plus any spin–orbit shift from r²SCAN in VASP, lined up by the atoms' potentials in each slab's middle, and followed to the interface along any field there.", "check_against_measurements": {"summary": "The barriers were compared with published measurements on 249 pairs, whatever face was measured and with a pair's two barriers related by its measured gap, and were 0.45 eV off for electrons and 0.53 for holes (root mean square), with the largest misses on wide gaps. Their differences between two substrates under one metal beat predicting none, though for electrons only narrowly without the gaps of over 5 eV, but those between two metals on one substrate didn't: they were 0.44 eV off against 0.38, though 70% of those measured at 0.2 eV or more had the right sign. The works were compared with those of 62 pairs, mostly from liquid drops on ceramics or glass and then raised by 28% (the median by which the solid metals' calculated surface energies exceed their liquids' measured surface tensions), and were 0.76 J/m² too high on average, most of all on nitrides, SiC and diamond, and their differences were worse than predicting none (1.04 against 0.54 J/m²). The dipole is unchecked. Where two metals' barriers were calculated to differ by 0.65 eV or more, the measured difference was typically a third of that, so a ranking of metals is the calculation's, and may not hold in real contacts. The 25 electron barriers that were calculated at 0.6 eV or less, with 1.5 eV or more for holes, were 0.5 eV too low on average. About a fifth of the library was added after this comparison: most of its magnets, ordered alloys and semimetals, every crystal of over 24 atoms, and those with Pr, Nd or a noble gas. Eleven electron barriers with those metals, seven of them Cr's, were then 0.77 eV off, or 0.43 without Cr on BN, which was 2.2 eV too low. Three more were stopped unfinished.", "properties": {"electron barrier": {"bar": "missed, with an error in a change of substrate of 0.63 eV, against a bar of 0.40 and 1.31 for predicting no change", "least_change_taken_as_resolved": "0.65 eV"}, "hole barrier": {"bar": "missed, with an error in a change of substrate of 0.80 eV, against a bar of 0.40 and 1.71 for predicting no change", "least_change_taken_as_resolved": "0.8 eV"}}, "failed": {"a barrier's change between two metals on one substrate": "an error of 0.44 eV, against a bar of 0.40 and 0.38 for predicting no change", "work of separation": "an error in a change of 1.04 J/m², against a bar of 0.45 and 0.54 for predicting no change"}}, "known_limit": "Against measurements of liquid metals on crystals with a gap, this method's works of separation did worse than predicting no change. They are those of ideal, clean faces, and can be many times the measured ones, above all on diamond, SiC and nitrides.", "warnings": ["Nothing tests how far the two crystals would react in time, or whether this interface could be grown. Other faces, endings or oxygen contents can give very different values."], "substrate": {"formula": "CaHBr", "space_group": "P4/nmm", "lattice_lengths_A": [3.84, 3.84, 7.88], "face": "(001)", "cells_in_the_ending": 1, "outer_planes_before_relaxing": "Br, Ca at 1.3 Å, H₂ at 2.6 Å", "on_the_relaxed_bare_face": "each element's outermost atom lies at a depth of 0.0 Å for Br, 1.4 Å for Ca and 2.6 Å for H", "hse06_gap_eV": 5.15, "r2scan_rvv10_gap_without_spin_orbit_coupling_eV": 4.43, "spin_orbit_coupling_included": true, "bare_ionisation_energy_eV": 7.41, "bare_electron_affinity_eV": 2.26}, "film": {"formula": "TiAl", "space_group": "P4/mmm", "lattice_lengths_A": [2.806, 2.806, 4.061], "face": "(001)", "cells_in_the_ending": 1, "outer_planes_before_relaxing": "Ti, Al at 2.0 Å", "on_the_relaxed_bare_face": "each element's outermost atom lies at a depth of 0.0 Å for Ti and 2.0 Å for Al", "note": "The lattice lengths are the unstrained crystal's, and the bare levels the strained film's.", "bare_work_function_eV": 4.65}, "fit": "2 cells of TiAl(001) on 1 of CaHBr(001), with [1-10] along [100], in 14.7 Å² and 30 atoms; the film is strained by −3.2% and −3.2% in the plane and +3.5% along its normal", "values": {"electron_barrier_eV": 0.6, "hole_barrier_eV": 4.55, "work_of_separation_J_per_m2": 0.68, "shortest_distance_across_A": 2.77, "interface_dipole_eV": 1.79}, "standard_errors": {}, "definitions": {"electron_barrier_eV": "The substrate's conduction edge less the Fermi level.", "hole_barrier_eV": "The Fermi level less the substrate's valence edge.", "work_of_separation_J_per_m2": "The energy to part the interface into two relaxed slabs, with the film still strained.", "shortest_distance_across_A": "The shortest distance between an atom of the substrate and one of the film.", "interface_dipole_eV": "How far joining raises the film's levels against the substrate's, from where a common vacuum level puts them."}, "search": ["the learned potential PET-MAD, with D3's dispersion, relaxed 32 placings of 2 pairs of endings, and has a work of separation of 0.68 J/m² for this one", "CaHBr ends, before relaxing and in one cell of its face, in Br, Ca at 1.3 Å, H₂ at 2.6 Å", "TiAl ends, before relaxing and in one cell of its face, in Ti, Al at 2.0 Å"], "other_endings": ["in the same DFT with TiAl ending in Al, Ti at 2.0 Å, which ranks 0.51 J/m² behind: electron barrier 1.42 eV, hole barrier 3.74 eV, dipole +0.68 eV and work of separation 0.20 J/m², with a bare work function of 4.36 eV for TiAl and Al–Br nearest across (its joined cell's furthest atom, of Al, moved 0.14 Å)"], "bonding": "shortest distance across 2.77 Å (Ti–Br, the film's atom first); contacts within 1.17 times their covalent radii and 0.7 Å of both atoms' shortest: Ti–Br 27.1 per nm² at 2.77 Å", "structure": {"cell_A": [[3.84, 0.0, 0.0], [0.0, 3.84, 0.0], [0.0, 0.0, 48.0]], "symbols": "Br Ca H H Ca Br Br Ca H H Ca Br Br Ca H H Ca Br Al Ti Al Ti Al Ti Al Ti Al Ti Al Ti", "substrate_atoms": 18, "positions_from_the_learned_potential_A": [[1.92, 0.0, 7.44], [3.84, 1.92, 8.8], [3.84, 0.0, 10.08], [1.91, 1.92, 10.08], [1.91, 0.0, 11.38], [0.0, 1.92, 12.68], [1.92, 0.0, 15.35], [0.0, 1.92, 16.66], [0.0, 0.0, 17.95], [1.92, 1.92, 17.95], [1.92, 0.0, 19.25], [0.0, 1.92, 20.56], [1.92, 0.0, 23.23], [3.84, 1.92, 24.45], [3.84, 0.0, 25.82], [1.92, 1.92, 25.82], [1.92, 3.84, 27.0], [3.84, 1.92, 28.35], [1.92, 0.0, 40.56], [1.92, 1.92, 38.55], [1.92, 0.0, 36.45], [1.92, 1.92, 34.36], [1.92, 0.0, 32.26], [1.92, 1.92, 30.25], [3.84, 1.92, 40.56], [3.84, 0.0, 38.55], [3.84, 1.92, 36.45], [3.84, 0.0, 34.36], [3.84, 1.92, 32.29], [3.84, 0.0, 30.25]], "relaxed_positions_A": [[1.92, 0.0, 7.44], [3.84, 1.92, 8.8], [3.84, 0.0, 10.08], [1.91, 1.92, 10.08], [1.91, 0.0, 11.38], [0.0, 1.92, 12.68], [1.92, 0.0, 15.35], [0.0, 1.92, 16.66], [0.0, 0.0, 17.95], [1.92, 1.92, 17.95], [1.92, 0.0, 19.25], [0.0, 1.92, 20.56], [1.92, 0.0, 23.23], [3.84, 1.92, 24.5], [3.84, 0.0, 25.81], [1.92, 1.92, 25.81], [1.92, 3.84, 27.05], [3.84, 1.92, 28.3], [1.92, 0.0, 40.64], [1.92, 1.92, 38.64], [1.92, 0.0, 36.54], [1.92, 1.92, 34.48], [1.92, 0.0, 32.35], [1.92, 1.92, 30.3], [3.84, 1.92, 40.64], [3.84, 0.0, 38.64], [3.84, 1.92, 36.54], [3.84, 0.0, 34.48], [3.84, 1.92, 32.36], [3.84, 0.0, 30.3]], "largest_force_eV_per_A": 0.068}, "run_times": ["structure search with the learned potential PET-MAD and D3 (30 atoms): 61 s on 16 vCPUs (Intel Xeon).", "r²SCAN+rVV10 potentials and edges of a bulk crystal in our DFT code (6 atoms): 5 s on 16 vCPUs (AMD EPYC).", "HSE06 band edges of a bulk crystal in our DFT code (6 atoms): 5 s on 16 vCPUs (AMD EPYC).", "r²SCAN+rVV10 relaxation of a slab in our DFT code, 5 runs (12 to 30 atoms): 13 to 148 s each on 16 vCPUs (AMD EPYC).", "r²SCAN+rVV10 single point of a slab in our DFT code, 5 runs (12 to 30 atoms): 8 to 33 s each on 16 vCPUs (AMD EPYC, Intel Xeon)."]}